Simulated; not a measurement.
{"material": "P-3m1 Ge₂As₂Te₅(0001) on R-3m Bi₂Te₂Se(0001)", "family": "junctions of semiconductors and insulators", "design": {"substrate": "Bi2Te2Se", "film": "Ge2As2Te5", "fit": 1}, "method": "One abrupt interface between two stoichiometric slabs in vacuum, at 0 K, with the film strained to the substrate. Indices are on the axes of each space group's standard setting. Each crystal was relaxed beforehand in r²SCAN+rVV10 in VASP. The learned potential PET-MAD ranked its faces and endings, and with D3 chose the arrangement, and but for magnetic metals and some other magnets set the film's thinning and inner displacements and each slab's far face, which DFT holds as they are. r²SCAN+rVV10 in our DFT code (PAW, 480 eV, dipole correction) relaxed up to 6 Å on each side of the interface, and the same atoms of each slab alone, for up to three pairs of endings. The values are those of the pair with the highest work of separation less the cost of its two cuts, which is the potential's less what the bare slabs gain in DFT. Band edges are those of the unstrained bulk crystals in HSE06, plus any spin–orbit shift, lined up by the atoms' potentials in each slab's middle, and followed to the interface along any field there. The spin–orbit shifts of Bi₂Te₂Se and Ge₂As₂Te₅ are HSE06's own, on that build. They're how far the whole zone's edges move, against the mean potential, when the coupling is turned on. A bare slab's levels follow its field only until a band edge reaches the Fermi level, but the dipole follows it all the way, as the joined cell's levels do.", "check_against_measurements": {"summary": "The valence offsets were compared with published measurements on 103 pairs, whatever face was measured, and the conduction offsets on 40, many of them derived from measured gaps. They were 0.91 and 0.93 eV off (root mean square). Half of the valence offsets were within 0.38 eV, but 19 missed by over 1 eV, and the worst by 3.9 eV. Sorted afterwards, those with a face that is said to be made neutral by a partly filled plane, or with a warning of a field, did no better than predicting no change, and those with a gap of over 6 eV were about 1.2 eV off. The work and the dipole are unchecked. About a fifth of the library was added after this comparison: most of its magnets, ordered alloys and semimetals, every crystal of over 24 atoms, and those with Pr, Nd or a noble gas.", "properties": {"valence offset": {"bar": "missed, with a mean error in a change of 0.92 eV, against a bar of 0.35 and 1.76 for predicting no change", "least_change_taken_as_resolved": "0.95 eV"}, "conduction offset": {"bar": "missed, with a mean error in a change of 0.70 eV, against a bar of 0.35 and 1.42 for predicting no change", "least_change_taken_as_resolved": "0.95 eV"}}}, "known_limit": "Our DFT code often warns that a k-mesh, which is shifted off Γ, lacks the crystal's symmetry. For 107 bulk crystals with that warning, the HSE06 gaps were within 0.1 eV of VASP's. Its effect on the slabs is untested.", "warnings": ["Nothing tests how far the two crystals would react in time, or whether this interface could be grown. Other faces, endings or oxygen contents can give very different values."], "caution": "Some of these results are doubtful; see the notes after them.", "substrate": {"formula": "Bi2Te2Se", "space_group": "R-3m", "lattice_lengths_A": [4.306, 4.306, 30.945], "face": "(0001)", "cells_in_the_ending": 1, "outer_planes_before_relaxing": "Te, Bi at 1.8 Å", "on_the_relaxed_bare_face": "each element's outermost atom lies at a depth of 0.0 Å for Te, 1.8 Å for Bi and 3.6 Å for Se", "hse06_gap_eV": 0.24, "r2scan_rvv10_gap_without_spin_orbit_coupling_eV": 0.54, "spin_orbit_coupling_included": true, "bare_ionisation_energy_eV": 5.41, "bare_electron_affinity_eV": 5.17}, "film": {"formula": "Ge2As2Te5", "space_group": "P-3m1", "lattice_lengths_A": [4.111, 4.111, 16.885], "face": "(0001)", "cells_in_the_ending": 1, "outer_planes_before_relaxing": "Te, As at 1.5 Å", "on_the_relaxed_bare_face": "each element's outermost atom lies at a depth of 0.0 Å for Te, 1.5 Å for As and 5.0 Å for Ge", "note": "The lattice lengths are the unstrained crystal's, and the bare levels the strained film's.", "hse06_gap_eV": 0.41, "r2scan_rvv10_gap_without_spin_orbit_coupling_eV": 0.33, "spin_orbit_coupling_included": true, "bare_ionisation_energy_eV": 5.1, "bare_electron_affinity_eV": 4.69}, "fit": "1 cell of Ge₂As₂Te₅(0001) on 1 of Bi₂Te₂Se(0001), with [1-210] along [1-210], in 16.1 Å² and 33 atoms; the film is strained by +4.8% and +4.8% in the plane and −4.4% along its normal", "values": {"valence_offset_eV": null, "conduction_offset_eV": null, "work_of_separation_J_per_m2": 0.32, "shortest_distance_across_A": 3.81, "interface_dipole_eV": null, "alignment": null}, "standard_errors": {}, "definitions": {"valence_offset_eV": "The film's valence edge less the substrate's.", "conduction_offset_eV": "The film's conduction edge less the substrate's.", "work_of_separation_J_per_m2": "The energy to part the interface into two relaxed slabs, with the film still strained.", "shortest_distance_across_A": "The shortest distance between an atom of the substrate and one of the film.", "interface_dipole_eV": "How far joining raises the film's levels against the substrate's, from where a common vacuum level puts them."}, "search": ["the learned potential PET-MAD, with D3's dispersion, relaxed 32 placings, and has a work of separation of 0.32 J/m² for this one", "Bi₂Te₂Se ends, before relaxing and in one cell of its face, in Te, Bi at 1.8 Å", "Ge₂As₂Te₅ ends, before relaxing and in one cell of its face, in Te, As at 1.5 Å"], "other_endings": [], "bonding": "shortest distance across 3.81 Å (Te–Te, the film's atom first); contacts within 1.17 times their covalent radii and 0.7 Å of both atoms' shortest: none", "structure": {"cell_A": [[4.306, 0.0, 0.0], [-2.153, 3.729, 0.0], [0.0, 0.0, 76.8]], "symbols": "Te Bi Se Bi Te Te Bi Se Bi Te Te Bi Se Bi Te Te As Te Ge Te Ge Te As Te Te As Te Ge Te Ge Te As Te", "substrate_atoms": 15, "positions_from_the_learned_potential_A": [[0.01, 0.0, 8.24], [2.16, 1.25, 10.0], [0.0, 2.49, 11.85], [4.31, 0.0, 13.69], [2.15, 1.24, 15.45], [0.0, 2.49, 18.55], [4.31, 0.0, 20.31], [2.15, 1.24, 22.16], [-0.0, 2.49, 24.0], [2.15, 3.73, 25.76], [2.15, 1.24, 28.86], [-0.0, 2.49, 30.62], [2.15, 3.73, 32.46], [2.14, 1.24, 34.3], [-0.01, 2.48, 36.06], [-0.16, 2.7, 68.56], [3.89, 0.39, 67.08], [2.03, 1.44, 65.25], [-0.3, 2.82, 63.64], [-0.08, 0.17, 61.91], [1.87, 1.59, 60.2], [-0.12, 2.68, 58.56], [4.02, 0.36, 56.74], [2.02, 1.45, 55.28], [-0.16, 2.7, 52.39], [3.93, 0.37, 50.95], [2.03, 1.44, 49.11], [-0.3, 2.82, 47.5], [-0.08, 0.17, 45.76], [1.87, 1.59, 44.05], [-0.1, 2.66, 42.39], [4.06, 0.41, 40.6], [2.04, 1.45, 39.12]], "relaxed_positions_A": [[0.01, 0.0, 8.24], [2.16, 1.25, 10.0], [0.0, 2.49, 11.85], [4.31, 0.0, 13.69], [2.15, 1.24, 15.45], [0.0, 2.49, 18.55], [4.31, 0.0, 20.31], [2.15, 1.24, 22.16], [0.0, 2.49, 24.0], [2.15, 3.73, 25.76], [2.15, 1.24, 28.86], [0.0, 2.49, 30.62], [2.15, 3.73, 32.46], [2.14, 1.25, 34.31], [-0.01, 2.49, 36.07], [-0.16, 2.7, 68.59], [3.89, 0.39, 67.11], [2.03, 1.44, 65.29], [-0.3, 2.83, 63.68], [-0.08, 0.17, 61.94], [1.86, 1.59, 60.23], [-0.12, 2.68, 58.6], [4.02, 0.37, 56.77], [2.02, 1.46, 55.32], [-0.16, 2.71, 52.42], [3.93, 0.38, 50.98], [2.03, 1.44, 49.14], [-0.3, 2.83, 47.53], [-0.08, 0.17, 45.79], [1.86, 1.59, 44.08], [-0.09, 2.67, 42.39], [4.03, 0.42, 40.61], [2.04, 1.45, 39.1]], "largest_force_eV_per_A": 0.032}, "notes_on_the_results": {"warnings": ["Spin–orbit coupling may close or invert Bi₂Te₂Se's gap, so its edges may be out by a few tenths of an eV.", "The comparison with measurements had no search of the whole zone, and took every spin–orbit shift from r²SCAN, so it doesn't test how the edges of Bi₂Te₂Se and Ge₂As₂Te₅ are found here."], "why_null": "Values of valence_offset_eV, conduction_offset_eV, interface_dipole_eV and alignment that aren't known to be sound are left out."}, "run_times": ["structure search with the learned potential PET-MAD and D3 (33 atoms): 72 s on 16 vCPUs (AMD EPYC).", "r²SCAN+rVV10 potentials and edges of a bulk crystal in our DFT code, 2 runs (5 to 9 atoms): 8 to 10 s each on 16 vCPUs (AMD EPYC, Intel Xeon).", "HSE06 band edges of a bulk crystal in our DFT code, 2 runs (5 to 9 atoms): 10 to 16 s each on 16 vCPUs (AMD EPYC, Intel Xeon).", "r²SCAN+rVV10 relaxation of a slab in our DFT code, 3 runs (15 to 33 atoms): 37 to 74 s each on 16 vCPUs (Intel Xeon).", "r²SCAN+rVV10 single point of a slab in our DFT code, 3 runs (15 to 33 atoms): 16 to 91 s each on 16 vCPUs (Intel Xeon).", "HSE06 band edges of Bi₂Te₂Se, at listed points and over the zone, in our DFT code (5 atoms): 17 s on 16 vCPUs (Intel Xeon).", "HSE06 band edges of Bi₂Te₂Se over the zone, without and with spin–orbit coupling, each started from r²SCAN, in our DFT code (5 atoms): 172 s on 16 vCPUs (Intel Xeon).", "HSE06 band edges of Ge₂As₂Te₅, at listed points and over the zone, in our DFT code (9 atoms): 25 s on 16 vCPUs (AMD EPYC).", "HSE06 band edges of Ge₂As₂Te₅ over the zone, without and with spin–orbit coupling, each started from r²SCAN, in our DFT code (9 atoms): 273 s on 16 vCPUs (Intel Xeon)."]}